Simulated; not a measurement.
{"title": "Re dissolved in NiSi₂", "series": ["Guests in NiSi₂, between the sites", "Guests in NiSi₂, on the Ni site", "Guests in NiSi₂, on the Si site", "Re in silicides, between the sites", "Re in silicides, on a metal's site", "Re in silicides, on a non-metal's site"], "method": "Plane-wave PAW DFT in our DFT code, in a neutral periodic cell of the ideal crystal, of fixed size, at 0 K, with no zero-point energy or spin–orbit coupling. The learned potential PET-MAD-S 1.6 proposed starting structures, and gives none of the values. r²SCAN relaxed them with quicker settings: a 2×2×2 k-mesh, a smearing of 0.2 eV, coarser grids, larger cores for a host's late metals, and plane waves that fade out around 390 eV. r²SCAN's energies are single points at those structures, on a 5×5×5 mesh (interpolated from a coarser one) with that cutoff at 510 eV and a search for lower electronic and magnetic states, and are extrapolated from a smearing of 0.1 eV to none. PBEsol, RPBE and optB86b-vdW gave single points on the coarse mesh, with spin only where r²SCAN has moments and with those structures stretched to each one's own lattice, and take r²SCAN's correction for the mesh.", "definitions": "A solution energy is that of putting one guest atom in the crystal, and is positive where that costs energy. The guest comes from hexagonal close-packed Re. A removed host atom goes to a reservoir at either of two limits. Each is where the host meets that pure element (face-centred cubic Ni; diamond-cubic Si) or, if that comes first, where the other element's vacancies cost nothing. Each method has its own limits, which are named as in r²SCAN. These are outer bounds, which ignore antisites, the host's other compounds and any that the guest would form. A relaxation volume is by how much the defect would swell a free crystal, from the cell's pressure. The strain energy is roughly what that swelling would take off the solution energy, and hasn't been taken off. A route's highest saddle includes the making of any vacancy, and so is its activation energy in equilibrium, along its easiest direction. Routes and sites that aren't listed aren't compared, and may be lower.", "known_errors": "These solution energies haven't been checked against measurements. Interstitials' barriers in compounds haven't been checked against measurements. In tests, a final mesh 1.6 times as dense moved 9 solution energies by 0.03 eV on average (0.9% of their size, and 0.06 eV at most). Cells of twice the size moved 15 solution energies by 0.05 eV on average (1.4% of their size, and 0.19 eV at most). VASP in our DFT code's place moved 9 solution energies by 0.01 eV on average (0.3% of their size, and 0.03 eV at most).", "host": {"name": "NiSi₂", "structure": "fluorite", "space_group": "Fm-3m (225)", "r²SCAN lattice constants, Å": [5.386, 5.386, 5.386], "r²SCAN bulk modulus, GPa": 161, "supercell": "192 sites, at least 15.23 Å from their images", "formation energy, eV per atom": {"r²SCAN": -0.35, "PBEsol": -0.45, "RPBE": -0.31, "optB86b-vdW": -0.33}, "r²SCAN mean Bader charges, e": {"Ni": -0.97, "Si": 0.49}, "r²SCAN chemical potentials, in eV from the pure elements'": {"Ni-rich (where Si vacancies cost nothing)": {"Ni": -0.71, "Si": -0.17}, "Si-rich": {"Ni": -1.05, "Si": 0.0}}}, "sites": {"on the Ni site": {"solution energy, eV": {"against pure Ni": {"r²SCAN": 0.45, "PBEsol": 0.77, "RPBE": 0.7, "optB86b-vdW": 0.74}, "Ni-rich (where Si vacancies cost nothing)": {"r²SCAN": -0.26, "PBEsol": 0.77, "RPBE": 0.7, "optB86b-vdW": 0.74}, "Si-rich": {"r²SCAN": -0.59, "PBEsol": -0.59, "RPBE": -0.24, "optB86b-vdW": -0.24}}, "agreement": "r²SCAN, PBEsol, RPBE and optB86b-vdW put its value against pure Ni from 0.45 to 0.77 eV, a spread of 71% of r²SCAN's value.", "in r²SCAN": {"guest's nearest atoms' distances, Å": {"Si": [2.41, 2.41, 2.41, 2.41, 2.41, 2.41, 2.41, 2.41]}, "guest's Bader charge, e": -1.17, "guest's Bader volume, Å³": 19.4, "guest's moment, μB": 0.0, "relaxation volume, Å³": 5.4, "those distances in the perfect crystal, Å": {"Si": [2.33, 2.33, 2.33, 2.33, 2.33, 2.33, 2.33, 2.33]}, "guest's distance from the site, Å": 0.0, "largest move of a host atom, Å": 0.08, "strain energy of the fixed cell, eV": 0.01, "atoms around the guest (x y z from it, Å)": "Si 1.39 1.39 1.39; Si -1.39 -1.39 -1.39; Si 1.39 -1.39 1.39; Si 1.39 1.39 -1.39; Si -1.39 -1.39 1.39; Si 1.39 -1.39 -1.39; Si -1.39 1.39 -1.39; Si -1.39 1.39 1.39"}}, "on the Si site": {"solution energy, eV": {"against pure Si": {"r²SCAN": 1.23, "PBEsol": 1.49, "RPBE": 1.44, "optB86b-vdW": 1.4}, "Ni-rich (where Si vacancies cost nothing)": {"r²SCAN": 1.06, "PBEsol": 0.81, "RPBE": 0.97, "optB86b-vdW": 0.9}, "Si-rich": {"r²SCAN": 1.23, "PBEsol": 1.49, "RPBE": 1.44, "optB86b-vdW": 1.4}}, "agreement": "r²SCAN, PBEsol, RPBE and optB86b-vdW put its value against pure Si from 1.23 to 1.49 eV, a spread of 21% of r²SCAN's value.", "in r²SCAN": {"guest's nearest atoms' distances, Å": {"Ni": [2.55, 2.55, 2.55, 2.56], "Si": [2.56, 2.56, 2.56, 2.56, 2.56, 2.56]}, "guest's Bader charge, e": -0.19, "guest's Bader volume, Å³": 17.7, "guest's moment, μB": 0.0, "relaxation volume, Å³": 0.2, "those distances in the perfect crystal, Å": {"Ni": [2.33, 2.33, 2.33, 2.33], "Si": [2.69, 2.69, 2.69, 2.69, 2.69, 2.69]}, "guest's distance from the site, Å": 0.0, "largest move of a host atom, Å": 0.22, "strain energy of the fixed cell, eV": 0.0, "atoms around the guest (x y z from it, Å)": "Ni -1.48 -1.47 -1.47; Ni -1.47 1.47 1.48; Ni 1.47 -1.47 1.48; Ni 1.48 1.48 -1.47; Si 0.00 0.00 -2.56; Si 2.56 0.00 0.00; Si 0.00 -2.56 0.00; Si 0.00 2.56 0.00; Si -2.56 0.00 0.00; Si 0.00 0.00 2.56"}}, "added, as an interstitial": {"solution energy, eV": {"r²SCAN": 1.13, "PBEsol": 0.8, "RPBE": 0.82, "optB86b-vdW": 0.92}, "agreement": "r²SCAN, PBEsol, RPBE and optB86b-vdW put it from 0.80 to 1.13 eV, a spread of 29% of r²SCAN's value.", "in r²SCAN": {"form": "The guest lies off the sites, 2.33 Å from the nearest.", "guest's nearest atoms' distances, Å": {"Si": [2.48, 2.48, 2.48, 2.48, 2.48, 2.49, 2.49, 2.49], "Ni": [2.73, 2.73, 2.73, 2.73, 2.73, 2.73]}, "guest's Bader charge, e": -0.61, "guest's Bader volume, Å³": 15.3, "guest's moment, μB": 0.0, "relaxation volume, Å³": 13.2, "atoms around the guest (x y z from it, Å)": "Si -1.43 -1.43 -1.43; Si 1.43 -1.43 -1.43; Si 1.43 -1.43 1.43; Si -1.43 -1.43 1.44; Si -1.43 1.44 -1.43; Si 1.43 1.44 -1.43; Si 1.43 1.44 1.44; Si -1.43 1.44 1.44; Ni 2.73 0.00 0.00; Ni 0.00 0.00 -2.73; Ni 0.00 0.00 2.73; Ni -2.73 0.00 0.00; Ni 0.00 2.73 0.00; Ni 0.00 -2.73 0.00", "strain energy of the fixed cell, eV": 0.04}}}, "compared": {"Ni-rich (where Si vacancies cost nothing)": {"lowest of these sites": {"r²SCAN": "Ni site", "PBEsol": "Ni site", "RPBE": "Ni site", "optB86b-vdW": "Ni site"}, "each route's highest saddle over the guest on its lowest site, eV": {"as an interstitial": {"r²SCAN": 6.33, "PBEsol": 4.94, "RPBE": 4.55, "optB86b-vdW": 4.72}}}, "Si-rich": {"lowest of these sites": {"r²SCAN": "Ni site", "PBEsol": "Ni site", "RPBE": "Ni site", "optB86b-vdW": "Ni site"}, "each route's highest saddle over the guest on its lowest site, eV": {"as an interstitial": {"r²SCAN": 6.66, "PBEsol": 6.3, "RPBE": 5.49, "optB86b-vdW": 5.7}}}}, "run_times": ["r²SCAN relaxation of the perfect supercell, in our DFT code (192 atoms): 103 s on 16 vCPUs (AMD EPYC).", "r²SCAN single points at the full cutoff, on the fine mesh with a search for lower electronic states, and on the coarse mesh, in our DFT code, 7 runs (192 to 193 atoms): 64 to 135 s each on one H100.", "single points in PBEsol, RPBE, optB86b-vdW, in our DFT code, 4 runs (192 to 193 atoms): 13 to 61 s each on one H100.", "relaxations of a reference crystal or molecule in each functional, in our DFT code, 8 runs (1 to 8 atoms): 6 to 19 s each on 8 vCPUs (AMD EPYC).", "a search for single sites' forms with the learned potential PET-MAD-S 1.6, which only proposes structures, 2 runs (192 atoms): 153 to 203 s each on 8 vCPUs (AMD EPYC, Intel Xeon).", "r²SCAN relaxations of one site, in our DFT code, 2 runs (192 atoms): 324 to 683 s each on 8 vCPUs (AMD EPYC 9755).", "a search for forms and paths with the learned potential PET-MAD-S 1.6, which only proposes structures, 2 runs (193 atoms): 3,707 to 11,316 s each on 16 vCPUs (AMD EPYC).", "a stretch of the search for the lowest path, which is many r²SCAN relaxations and elastic bands, in our DFT code, 2 runs (193 atoms): 1,077 to 2,484 s each on one H100.", "a search for forms and paths with the learned potential PET-OMat-S 1.0, which only proposes structures (193 atoms): 4,264 s on 8 vCPUs (AMD EPYC)."]}